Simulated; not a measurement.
{"subject": "Diffusion of the Al vacancy along the (101)[010] symmetric tilt boundary of CuAl2 (θ phase)", "series": ["Vacancies, alone or with a guest, diffusing along the (101)[010] symmetric tilt boundary of CuAl2 (θ phase), in which the moving element changes", "Diffusion of the Al vacancy along grain boundaries of CuAl2 (θ phase), in which the boundary changes"], "method": "Plane-wave PAW r²SCAN, at a cutoff of 450 eV, with no spin–orbit coupling, zero-point energy, tunnelling or entropy. The periodic cell has 168 sites and one defect, 9.8 Å from its images. Its size is fixed, as are the atoms at its second boundary, 13.3 Å away. The perfect crystal's cell has 96 sites, and meshes that are about as dense. A learned potential proposed the defect's forms and the hops between them, some of several atoms at once, within about 4.5 Å of the boundary. An optimiser of ours then relaxed on r²SCAN's forces the forms that might be lowest, and the forms and saddles of the lowest routes, aiming at 0.03 eV/Å, on 4 k-points and with a Gaussian smearing of 0.25 eV. Those runs had no spin. Each relaxed hop was traced from end to end, in steps that move no atom by more than about 1 Å, so a short one may have no points but its ends and its top. No frequencies were calculated. Each energy is a single point on 23 k-points, with a search for lower electronic states, extrapolated from a smearing of 0.15 eV. There the program solves a few k-points and interpolates to the rest, and the search's trials take a coarser mesh. The other methods are such single points on r²SCAN's deciding structures, on 23 k-points, scaled to their own volume of CuAl2: PBEsol (360 eV, lengths × 1.0011) and RPBE (360 eV, lengths × 1.0199). Lengths, charges and moments are r²SCAN's. A route is a chain of hops that carries the defect on without end, at least partly along the named direction, and its migration barrier is its highest point over that defect's lowest form. Either element could hop into the vacancy, making antisites near it (up to three in the search's starts), so the defect is any such group that lacks one Al atom, and it travels whole. Routes that need a second vacancy are left out. The clean boundary has the crystal's composition, and a strongly bound defect may mean that a real one doesn't. Each migration barrier counts from the lowest state in its own cell, so where the boundary binds the mover it can have a higher one than the crystal and still carry more.", "known_errors": "In random cases without a gap, a second search, twice as hard and on another potential, changed the easiest direction's value by 0.03 eV on average (2% of the mean value), and by over 0.1 eV in 4 of 32, and the other direction's by 0.02 eV on average (1% of the mean value), and by over 0.1 eV in 3 of 32. In tests, mostly of metals' grain boundaries, a new search in a cell of about twice the area changed the easiest direction's value by 0.15 eV on average (8% of the mean value), and by over 0.1 eV in 7 of 12, and the other direction's by 0.13 eV on average (6% of the mean value), and by over 0.1 eV in 3 of 11. One ordered boundary or interface at 0 K isn't a real one, which is more disordered and has many routes. ", "lab_check": "Too few measurements could be compared to pass or fail our migration barriers in conducting compounds. The mean error of r²SCAN was 1.56 eV for 3 loosely measured activation energies of guests in films of TiN (205% of their size, with all of ours too high). Such measurements disagree widely, and a film may have open gaps between its grains.", "clean_boundary": {"method": "r²SCAN", "crystal": "θ phase", "disorientation_deg": 77.37, "energy_J_m2": 0.232, "excess_volume_A": 0.16, "work_of_separation_J_m2": 2.21, "roomiest_hole_radius_A": 1.97, "roomiest_hole_radius_in_the_bulk_A": 1.85, "repeat_in_coincidence_cells": 1, "found_by": "A search of 2,770 trials on interatomic potentials, ranked by the learned PET-MAD, varied the grains' slide, the boundary's number of atoms and its repeat, at the crystal's composition. r²SCAN relaxed the lowest candidates, and this is the lowest of those that ended soundly, or the simplest that ties with it. Another form lies within 3% of its energy."}, "in_the_perfect_crystal": [{"defect": "the Al vacancy", "searched": {"PET-MAD": {"starts": 163, "forms": 129, "paths": 31}, "r²SCAN": {"forms": 8, "paths": 2}}, "forms": [{"form": "A", "emptiest_Al_site_before_it_was_emptied": {"neighbours_A": {"Cu": [2.56, 2.56, 2.56, 2.56], "Al": [2.7, 2.85, 2.85, 3.07, 3.07, 3.07, 3.07, 3.19, 3.19, 3.19, 3.19]}, "next_atom_beyond_those_A": 4.24, "Voronoi_volume_A3": 15.6}, "nearest_atom_to_that_site_now_A": 2.59, "over_the_lowest_form_eV": {"r²SCAN": 0.0}}, {"form": "B", "antisites": ["Cu on Al, 2.6 Å from the empty site"], "element_of_the_empty_site": "Cu", "emptiest_Cu_site_before_it_was_emptied": {"neighbours_A": {"Cu": [2.4, 2.4], "Al": [2.56, 2.56, 2.56, 2.56, 2.56, 2.56, 2.56, 2.56]}, "next_atom_beyond_those_A": 4.24, "Voronoi_volume_A3": 12.1}, "nearest_atom_to_that_site_now_A": 2.32, "over_the_lowest_form_eV": {"r²SCAN": 0.28}}, {"form": "C", "antisites": ["Cu on Al, 4.2 Å from the empty site"], "element_of_the_empty_site": "Cu", "emptiest_Cu_site_before_it_was_emptied": {"neighbours_A": {"Cu": [2.4, 2.4], "Al": [2.56, 2.56, 2.56, 2.56, 2.56, 2.56, 2.56, 2.56]}, "next_atom_beyond_those_A": 4.24, "Voronoi_volume_A3": 12.1}, "nearest_atom_to_that_site_now_A": 2.32, "over_the_lowest_form_eV": {"r²SCAN": 0.32}}, {"form": "D", "antisites": ["Cu on Al, 4.2 Å from the empty site"], "element_of_the_empty_site": "Cu", "emptiest_Cu_site_before_it_was_emptied": {"neighbours_A": {"Cu": [2.4, 2.4], "Al": [2.56, 2.56, 2.56, 2.56, 2.56, 2.56, 2.56, 2.56]}, "next_atom_beyond_those_A": 4.24, "Voronoi_volume_A3": 12.1}, "nearest_atom_to_that_site_now_A": 2.34, "over_the_lowest_form_eV": {"r²SCAN": 0.35}}, {"form": "E", "antisites": ["Al on Cu, 2.6 Å from the empty site", "Cu on Al, 3.2 Å from the empty site"], "element_of_the_empty_site": "Al", "emptiest_Al_site_before_it_was_emptied": {"neighbours_A": {"Cu": [2.56, 2.56, 2.56, 2.56], "Al": [2.7, 2.85, 2.85, 3.07, 3.07, 3.07, 3.07, 3.19, 3.19, 3.19, 3.19]}, "next_atom_beyond_those_A": 4.24, "Voronoi_volume_A3": 15.6}, "nearest_atom_to_that_site_now_A": 2.21, "over_the_lowest_form_eV": {"r²SCAN": 0.8}}, {"form": "F", "antisites": ["Al on Cu, 2.6 Å from the empty site", "Cu on Al, 3.2 Å from the empty site"], "element_of_the_empty_site": "Al", "emptiest_Al_site_before_it_was_emptied": {"neighbours_A": {"Cu": [2.56, 2.56, 2.56, 2.56], "Al": [2.7, 2.85, 2.85, 3.07, 3.07, 3.07, 3.07, 3.19, 3.19, 3.19, 3.19]}, "next_atom_beyond_those_A": 4.24, "Voronoi_volume_A3": 15.6}, "nearest_atom_to_that_site_now_A": 2.32, "over_the_lowest_form_eV": {"r²SCAN": 0.86}}, {"form": "G", "antisites": ["Al on Cu, 2.4 Å from the empty site", "Cu on Al, 2.6 Å from the empty site", "Cu on Al, 2.6 Å from the empty site"], "element_of_the_empty_site": "Cu", "emptiest_Cu_site_before_it_was_emptied": {"neighbours_A": {"Cu": [2.4, 2.4], "Al": [2.56, 2.56, 2.56, 2.56, 2.56, 2.56, 2.56, 2.56]}, "next_atom_beyond_those_A": 4.24, "Voronoi_volume_A3": 12.1}, "nearest_atom_to_that_site_now_A": 1.82, "over_the_lowest_form_eV": {"r²SCAN": 0.96}}], "main_hops": [{"hop": 1, "between_forms": ["A", "A"], "atoms_that_move_A": [["Al", 2.63]], "Al_at_the_top": {"neighbours_A": {"Al": [2.8, 2.8, 2.8, 2.8, 2.93, 2.93], "Cu": [3.2, 3.2, 3.2, 3.21, 3.21, 3.21, 3.21, 3.21]}, "next_atom_beyond_those_A": 3.71, "Voronoi_volume_A3": 19.8, "Bader_charge_e": 0.47}, "top_over_its_two_ends_eV": {"r²SCAN": [0.51, 0.51]}, "top_over_the_lowest_form_eV": {"r²SCAN": 0.51}}, {"hop": 2, "between_forms": ["A", "A"], "atoms_that_move_A": [["Al", 2.64]], "Al_at_the_top": {"neighbours_A": {"Cu": [2.33, 2.33]}, "next_atom_beyond_those_A": 2.78, "Voronoi_volume_A3": 19.0, "Bader_charge_e": 1.24}, "top_over_its_two_ends_eV": {"r²SCAN": [0.56, 0.56]}, "top_over_the_lowest_form_eV": {"r²SCAN": 0.56}}], "lowest_route_in_any_direction": {"hops_in_a_repeat": 2, "repeat_A": 4.87, "highest_hop": 2, "migration_barrier_eV": {"r²SCAN": 0.56, "PBEsol": 0.52, "RPBE": 0.51}}}], "at_the_boundary": [{"defect": "the Al vacancy", "searched": {"PET-MAD": {"starts": 789, "forms": 266, "paths": 713}, "r²SCAN": {"forms": 9, "paths": 2, "further_tops_looked_at": 4}}, "forms": [{"form": "A", "emptiest_Al_site_before_it_was_emptied": {"height_A": 0.0, "neighbours_A": {"Cu": [2.4, 2.4, 2.46, 2.64], "Al": [2.68, 2.68, 2.9, 2.9, 2.98]}, "next_atom_beyond_those_A": 3.03, "Voronoi_volume_A3": 14.5}, "nearest_atom_to_that_site_now_A": 2.31, "over_the_lowest_form_eV": {"r²SCAN": 0.0}}, {"form": "B", "atoms_between_sites": ["Cu"], "element_of_the_empty_site": "Cu", "emptiest_Cu_site_before_it_was_emptied": {"height_A": 0.0, "neighbours_A": {"Al": [2.46, 2.48, 2.53, 2.56, 2.56, 2.64, 2.66, 2.66], "Cu": [2.49, 2.49]}, "next_atom_beyond_those_A": 4.18, "Voronoi_volume_A3": 12.6}, "nearest_atom_to_that_site_now_A": 2.29, "over_the_lowest_form_eV": {"r²SCAN": 0.19}}, {"form": "C", "atoms_between_sites": ["Cu"], "element_of_the_empty_site": "Cu", "emptiest_Cu_site_before_it_was_emptied": {"height_A": 0.0, "neighbours_A": {"Al": [2.46, 2.48, 2.53, 2.56, 2.56, 2.64, 2.66, 2.66], "Cu": [2.49, 2.49]}, "next_atom_beyond_those_A": 4.18, "Voronoi_volume_A3": 12.6}, "nearest_atom_to_that_site_now_A": 2.32, "over_the_lowest_form_eV": {"r²SCAN": 0.24}}, {"form": "D", "emptiest_Al_site_before_it_was_emptied": {"height_A": 1.57, "neighbours_A": {"Cu": [2.56, 2.58, 2.58, 2.59], "Al": [2.9, 2.9, 2.96, 2.99, 3.03, 3.08, 3.09, 3.14, 3.19, 3.25, 3.25]}, "next_atom_beyond_those_A": 4.18, "Voronoi_volume_A3": 16.3}, "nearest_atom_to_that_site_now_A": 2.61, "over_the_lowest_form_eV": {"r²SCAN": 0.34}}, {"form": "E", "antisites": ["Al on Cu, 2.6 Å from the empty site"], "atoms_between_sites": ["Cu"], "element_of_the_empty_site": "Al", "emptiest_Al_site_before_it_was_emptied": {"height_A": 1.57, "neighbours_A": {"Cu": [2.56, 2.58, 2.58, 2.59], "Al": [2.9, 2.9, 2.96, 2.99, 3.03, 3.08, 3.09, 3.14, 3.19, 3.25, 3.25]}, "next_atom_beyond_those_A": 4.18, "Voronoi_volume_A3": 16.3}, "nearest_atom_to_that_site_now_A": 2.17, "host_atoms_well_off_their_sites": 1, "over_the_lowest_form_eV": {"r²SCAN": 0.37}}, {"form": "F", "emptiest_Al_site_before_it_was_emptied": {"height_A": 1.57, "neighbours_A": {"Cu": [2.56, 2.58, 2.58, 2.59], "Al": [2.9, 2.9, 2.96, 2.99, 3.03, 3.08, 3.09, 3.14, 3.19, 3.25, 3.25]}, "next_atom_beyond_those_A": 4.18, "Voronoi_volume_A3": 16.3}, "nearest_atom_to_that_site_now_A": 2.26, "host_atoms_well_off_their_sites": 1, "over_the_lowest_form_eV": {"r²SCAN": 0.39}}], "main_hops": [{"hop": 1, "between_forms": ["A", "F"], "atoms_that_move_A": [["Al", 2.27], ["Al", 0.97]], "Al_at_the_top": {"height_A": 0.58, "neighbours_A": {"Cu": [2.37, 2.75, 2.99], "Al": [2.62, 2.69, 2.69, 2.82, 2.84]}, "next_atom_beyond_those_A": 3.21, "Voronoi_volume_A3": 18.2}, "top_over_its_two_ends_eV": {"r²SCAN": [0.66, 0.26]}, "top_over_the_lowest_form_eV": {"r²SCAN": 0.66}}, {"hop": 2, "between_forms": ["F", "A"], "atoms_that_move_A": [["Al", 2.17]], "Al_at_the_top": {"height_A": 0.73, "neighbours_A": {"Cu": [2.42, 2.42, 2.99], "Al": [2.59, 2.63, 2.71, 2.86]}, "next_atom_beyond_those_A": 3.34, "Voronoi_volume_A3": 18.2}, "top_over_its_two_ends_eV": {"r²SCAN": [0.3, 0.69]}, "top_over_the_lowest_form_eV": {"r²SCAN": 0.69}}], "lowest_route_along_[010]": {"hops_in_a_repeat": 2, "repeat_A": {"[010]": 3.0, "[-101]": 3.84}, "highest_hop": 2, "migration_barrier_eV": {"r²SCAN": 0.69, "PBEsol": 0.73, "RPBE": 0.59}}, "lowest_route_along_[-101]": {"hops_in_a_repeat": 2, "repeat_A": {"[010]": 3.0, "[-101]": 3.84}, "highest_hop": 2, "migration_barrier_eV": {"r²SCAN": 0.69, "PBEsol": 0.73, "RPBE": 0.59}}}], "result": {"in the perfect crystal": {"migration_barrier_eV": {"r²SCAN": 0.56, "PBEsol": 0.52, "RPBE": 0.51}}, "along [010]": {"migration_barrier_eV": {"r²SCAN": 0.69, "PBEsol": 0.73, "RPBE": 0.59}}, "along [-101]": {"migration_barrier_eV": {"r²SCAN": 0.69, "PBEsol": 0.73, "RPBE": 0.59}}, "segregation_energy_eV_negative_if_bound": {"r²SCAN": -0.5, "PBEsol": -0.58, "RPBE": -0.5}, "easiest_top_over_the_lowest_state_in_the_perfect_crystal_eV": {"r²SCAN": 0.19, "PBEsol": 0.15, "RPBE": 0.1}, "easiest_direction_less_the_perfect_crystal_eV": {"r²SCAN": 0.14, "PBEsol": 0.21, "RPBE": 0.08}, "agreement": "The methods agree on the sign. In r²SCAN, PBEsol and RPBE the migration barrier is higher along the boundary. They span 0.13 eV, or 62% of the largest.", "with_the_segregation_energy_counted": {"about": "That difference plus the segregation energy is the change in the activation energy of the flux that this defect carries, while it's dilute and in equilibrium with the perfect crystal. A strongly bound one soon fills its sites, and then gains less. Another defect may carry more.", "easiest_direction_less_the_perfect_crystal_eV": {"r²SCAN": -0.36, "PBEsol": -0.37, "RPBE": -0.42}, "agreement": "The methods agree on the sign. In r²SCAN, PBEsol and RPBE that flux has a lower activation energy along the boundary. They span 0.06 eV, or 14% of the largest."}, "log10_rates": {"about": "The common logarithm of (kT/h) exp(−E/kT), per second, with that migration barrier as E. The prefactor is assumed, and entropies and correlation are left out, so it may be off by a few powers of ten. It's for a defect that is already there.", "at_100_C": {"easiest direction": {"r²SCAN": 3.6, "PBEsol": 3.0, "RPBE": 4.9, "spread": 1.9}, "perfect crystal": {"r²SCAN": 5.3, "PBEsol": 5.9, "RPBE": 6.0, "spread": 0.7}}, "at_400_C": {"easiest direction": {"r²SCAN": 8.0, "PBEsol": 7.7, "RPBE": 8.7, "spread": 1.0}, "perfect crystal": {"r²SCAN": 9.0, "PBEsol": 9.3, "RPBE": 9.3, "spread": 0.3}}}}, "structures": {"of": "the Al vacancy, at the boundary, relaxed in r²SCAN", "cell_A": [[9.0021, -3.8423, 0.0], [6.0014, 7.6847, 0.0], [0.0, 0.0, 26.5595]], "boundary_at_z_A": 13.28, "symbols": "Cu Cu Cu Cu Cu Cu Cu Cu Cu Cu Cu Cu Al Al Al Al Al Al Al Al Al Al Al Al Al Al Al Al Cu Cu Cu Cu Cu Cu Cu Cu Cu Cu Cu Cu Cu Cu Cu Cu Cu Cu Cu Cu Cu Cu Cu Cu Cu Cu Cu Cu Cu Cu Cu Cu Cu Cu Cu Cu Cu Cu Cu Cu Cu Cu Cu Cu Al Al Al Al Al Al Al Al Al Al Al Al Al Al Al Al Al Al Al Al Al Al Al Al Al Al Al Al Al Al Al Al Al Al Al Al Al Al Al Al Al Al Al Al Al Al Al Al Al Al Al Al Al Al Al Al Al Al Al Al Al Al Al Al Al Al Al Al Al Al Al Al Al Al Al Al Al Al Al Al Al Al Al Al Al Al Al Al Al Al Al Al Al Al Al", "lowest_form_A": [[0.04, 6.2, 0.0], [-0.03, 0.06, 1.96], [-0.03, 0.06, 24.6], [6.04, 6.2, 0.0], [5.97, 0.06, 1.96], [5.97, 0.06, 24.6], [3.04, 10.04, 0.0], [2.97, 3.9, 1.96], [2.97, 3.9, 24.6], [9.04, 10.04, 0.0], [8.97, 3.9, 1.96], [8.97, 3.9, 24.6], [1.08, 3.94, 0.0], [-2.0, 4.81, 0.0], [-0.94, 2.45, 1.57], [-0.94, 2.45, 24.99], [7.08, 3.94, 0.0], [4.01, 4.81, 0.0], [5.07, 2.45, 1.57], [5.07, 2.45, 24.99], [4.08, 7.78, 0.0], [1.0, 8.65, 0.0], [2.07, 6.29, 1.57], [2.07, 6.29, 24.99], [10.08, 7.78, 0.0], [7.01, 8.65, 0.0], [8.07, 6.29, 1.57], [8.07, 6.29, 24.99], [0.0, 1.59, 3.82], [0.0, 3.08, 5.72], [0.01, 4.58, 7.61], [0.01, 6.06, 9.49], [0.03, 7.6, 11.33], [-0.12, 1.4, 13.28], [0.02, 7.6, 15.24], [0.01, 6.06, 17.07], [0.01, 4.58, 18.95], [0.0, 3.08, 20.84], [0.0, 1.59, 22.74], [6.0, 1.59, 3.82], [6.0, 3.08, 5.72], [6.01, 4.58, 7.6], [6.0, 6.08, 9.48], [6.03, 7.62, 11.33], [5.96, 1.44, 13.28], [6.03, 7.62, 15.24], [6.0, 6.08, 17.08], [6.0, 4.58, 18.96], [6.0, 3.08, 20.85], [6.0, 1.59, 22.74], [3.0, 5.43, 3.82], [3.0, 6.92, 5.71], [3.01, 8.42, 7.59], [3.01, 9.92, 9.48], [3.03, 11.44, 11.33], [2.96, 5.33, 13.28], [3.03, 11.44, 15.24], [3.01, 9.92, 17.09], [3.01, 8.42, 18.97], [3.0, 6.93, 20.85], [3.0, 5.43, 22.74], [9.0, 5.43, 3.82], [9.0, 6.93, 5.72], [9.01, 8.44, 7.62], [9.0, 9.93, 9.54], [9.05, 11.44, 11.42], [8.94, 5.3, 13.29], [9.04, 11.44, 15.14], [9.0, 9.93, 17.02], [9.0, 8.44, 18.94], [9.0, 6.93, 20.84], [9.0, 5.43, 22.74], [-0.9, 5.43, 2.37], [0.97, 3.92, 3.52], [-2.04, 3.08, 4.18], [-0.95, 5.43, 5.38], [2.05, 4.58, 6.06], [-2.04, 3.09, 7.26], [0.97, 2.25, 7.95], [2.07, 4.58, 9.16], [-0.91, 3.69, 9.82], [1.01, 2.26, 11.22], [0.93, 5.17, 11.77], [-1.05, 3.69, 13.29], [0.94, 5.17, 14.8], [1.01, 2.26, 15.34], [-0.9, 3.68, 16.74], [2.06, 4.58, 17.41], [0.97, 2.25, 18.61], [-2.04, 3.09, 19.31], [2.05, 4.58, 20.5], [-0.96, 5.43, 21.18], [-2.04, 3.08, 22.38], [0.96, 3.92, 23.05], [-0.9, 5.43, 24.19], [5.1, 5.43, 2.37], [6.97, 3.92, 3.52], [3.96, 3.08, 4.18], [5.05, 5.43, 5.38], [8.05, 4.58, 6.06], [3.96, 3.09, 7.28], [6.96, 2.23, 7.93], [8.05, 4.58, 9.12], [5.03, 3.75, 9.81], [6.91, 2.21, 10.92], [6.92, 5.2, 11.72], [4.89, 3.71, 13.29], [7.98, 2.85, 13.28], [6.92, 5.2, 14.85], [6.91, 2.21, 15.65], [5.03, 3.75, 16.75], [8.04, 4.57, 17.45], [6.96, 2.23, 18.64], [3.96, 3.09, 19.28], [8.05, 4.58, 20.5], [5.04, 5.43, 21.18], [3.96, 3.08, 22.38], [6.97, 3.92, 23.05], [5.1, 5.43, 24.19], [2.1, 9.27, 2.37], [3.97, 7.76, 3.52], [0.95, 6.93, 4.18], [2.04, 9.28, 5.38], [5.05, 8.43, 6.05], [0.96, 6.92, 7.26], [3.96, 6.08, 7.92], [5.07, 8.44, 9.12], [2.03, 7.58, 9.79], [3.9, 6.06, 10.94], [3.9, 9.02, 11.71], [1.9, 7.56, 13.29], [5.01, 6.67, 13.28], [3.9, 9.01, 14.86], [3.89, 6.06, 15.62], [2.03, 7.58, 16.77], [5.06, 8.43, 17.44], [3.96, 6.08, 18.64], [0.96, 6.92, 19.31], [5.04, 8.43, 20.51], [2.04, 9.28, 21.18], [0.96, 6.93, 22.38], [3.97, 7.76, 23.05], [2.1, 9.27, 24.19], [8.1, 9.27, 2.37], [9.97, 7.76, 3.52], [6.96, 6.93, 4.18], [8.05, 9.28, 5.39], [11.05, 8.43, 6.06], [6.96, 6.93, 7.25], [9.96, 6.08, 7.92], [11.04, 8.43, 9.14], [8.02, 7.6, 9.79], [9.89, 6.08, 10.92], [9.89, 9.04, 11.78], [7.91, 7.59, 13.29], [11.0, 6.68, 13.28], [9.89, 9.04, 14.79], [9.89, 6.08, 15.64], [8.02, 7.6, 16.77], [11.04, 8.43, 17.43], [9.96, 6.08, 18.64], [6.96, 6.93, 19.31], [11.04, 8.43, 20.5], [8.04, 9.28, 21.17], [6.96, 6.93, 22.38], [9.97, 7.76, 23.04], [8.1, 9.27, 24.19]], "top_of_the_easiest_route_A": [[0.04, 6.2, 0.0], [-0.03, 0.06, 1.96], [-0.03, 0.06, 24.6], [6.04, 6.2, 0.0], [5.97, 0.06, 1.96], [5.97, 0.06, 24.6], [3.04, 10.04, 0.0], [2.97, 3.9, 1.96], [2.97, 3.9, 24.6], [9.04, 10.04, 0.0], [8.97, 3.9, 1.96], [8.97, 3.9, 24.6], [1.08, 3.94, 0.0], [-2.0, 4.81, 0.0], [-0.94, 2.45, 1.57], [-0.94, 2.45, 24.99], [7.08, 3.94, 0.0], [4.01, 4.81, 0.0], [5.07, 2.45, 1.57], [5.07, 2.45, 24.99], [4.08, 7.78, 0.0], [1.0, 8.65, 0.0], [2.07, 6.29, 1.57], [2.07, 6.29, 24.99], [10.08, 7.78, 0.0], [7.01, 8.65, 0.0], [8.07, 6.29, 1.57], [8.07, 6.29, 24.99], [0.0, 1.59, 3.82], [0.0, 3.08, 5.71], [0.01, 4.59, 7.58], [-0.01, 6.09, 9.47], [0.06, 7.62, 11.32], [-0.03, 1.5, 13.28], [0.06, 7.66, 15.22], [0.01, 6.1, 17.08], [0.01, 4.59, 18.97], [-0.0, 3.09, 20.86], [-0.0, 1.59, 22.74], [6.0, 1.59, 3.82], [6.0, 3.08, 5.71], [6.01, 4.57, 7.59], [6.02, 6.07, 9.47], [6.05, 7.6, 11.34], [6.06, 1.5, 13.3], [5.99, 7.61, 15.26], [6.0, 6.07, 17.1], [6.0, 4.58, 18.98], [6.0, 3.08, 20.86], [6.0, 1.59, 22.74], [3.0, 5.43, 3.82], [3.01, 6.93, 5.7], [3.02, 8.43, 7.59], [3.06, 9.91, 9.49], [3.1, 11.41, 11.4], [2.96, 5.26, 13.27], [3.06, 11.44, 15.16], [3.01, 9.93, 17.03], [3.0, 8.44, 18.95], [3.0, 6.94, 20.85], [3.0, 5.43, 22.74], [9.0, 5.43, 3.82], [9.01, 6.92, 5.72], [9.03, 8.43, 7.6], [9.0, 9.92, 9.47], [9.0, 11.46, 11.3], [8.99, 5.36, 13.23], [9.01, 11.44, 15.22], [8.99, 9.92, 17.1], [9.0, 8.42, 18.97], [9.0, 6.92, 20.85], [9.0, 5.43, 22.74], [-0.9, 5.43, 2.37], [0.97, 3.92, 3.51], [-2.04, 3.08, 4.18], [-0.95, 5.43, 5.37], [2.05, 4.59, 6.04], [-2.04, 3.09, 7.26], [0.97, 2.24, 7.92], [2.05, 4.59, 9.1], [-0.94, 3.75, 9.8], [0.94, 2.23, 10.94], [0.93, 5.21, 11.73], [-1.06, 3.73, 13.3], [0.94, 5.22, 14.83], [0.91, 2.25, 15.59], [-0.96, 3.76, 16.76], [2.04, 4.59, 17.45], [0.95, 2.24, 18.64], [-2.04, 3.09, 19.3], [2.04, 4.59, 20.51], [-0.96, 5.43, 21.19], [-2.04, 3.08, 22.38], [0.97, 3.92, 23.05], [-0.9, 5.43, 24.19], [5.1, 5.43, 2.37], [6.97, 3.92, 3.51], [3.95, 3.08, 4.18], [5.05, 5.43, 5.37], [8.05, 4.58, 6.05], [3.95, 3.08, 7.24], [6.95, 2.22, 7.92], [8.06, 4.6, 9.11], [5.03, 3.73, 9.8], [6.91, 2.21, 10.95], [6.94, 5.21, 11.7], [4.96, 3.72, 13.13], [8.05, 2.88, 13.28], [6.89, 5.16, 14.85], [6.94, 2.25, 15.64], [5.03, 3.74, 16.78], [8.06, 4.6, 17.43], [6.97, 2.25, 18.65], [3.96, 3.08, 19.32], [8.05, 4.58, 20.51], [5.04, 5.43, 21.19], [3.96, 3.08, 22.38], [6.97, 3.92, 23.05], [5.1, 5.43, 24.19], [2.1, 9.27, 2.37], [3.97, 7.77, 3.51], [0.96, 6.93, 4.18], [2.05, 9.27, 5.37], [5.07, 8.42, 6.05], [0.96, 6.93, 7.24], [3.97, 6.08, 7.91], [5.08, 8.41, 9.12], [2.06, 7.55, 9.75], [3.91, 6.06, 10.91], [3.93, 9.03, 11.75], [1.93, 7.57, 13.29], [4.92, 6.73, 13.28], [3.9, 9.06, 14.79], [3.88, 6.07, 15.65], [2.02, 7.61, 16.77], [5.04, 8.43, 17.44], [3.96, 6.09, 18.65], [0.96, 6.94, 19.31], [5.04, 8.43, 20.5], [2.04, 9.28, 21.17], [0.96, 6.93, 22.38], [3.97, 7.77, 23.05], [2.1, 9.27, 24.19], [8.1, 9.27, 2.37], [9.97, 7.76, 3.52], [6.96, 6.93, 4.18], [8.05, 9.27, 5.38], [11.06, 8.42, 6.06], [6.97, 6.92, 7.26], [9.99, 6.09, 7.94], [11.04, 8.42, 9.22], [8.09, 7.55, 9.8], [10.04, 5.99, 10.95], [8.28, 10.23, 13.23], [7.69, 7.44, 13.45], [10.04, 8.08, 12.55], [10.16, 9.21, 15.02], [10.0, 6.15, 15.41], [8.07, 7.55, 16.75], [11.08, 8.41, 17.48], [9.97, 6.09, 18.62], [6.96, 6.93, 19.31], [11.05, 8.42, 20.51], [8.04, 9.27, 21.18], [6.96, 6.93, 22.38], [9.97, 7.76, 23.05], [8.1, 9.27, 24.19]]}, "run_times": ["search for forms and paths on the learned potential PET-MAD (167 atoms): 10,121 s on 16 vCPUs (AMD EPYC).", "r²SCAN relaxations of forms, paths and saddles in the DFT code, 17 runs (95 to 167 atoms): 142 to 1,171 s each on 8 vCPUs (AMD EPYC, Intel Xeon).", "search for forms and paths on the learned potential PET-MAD, 8 runs (95 to 167 atoms): 3 to 1,404 s each on 8 vCPUs (AMD EPYC).", "r²SCAN single point, with a search for lower electronic states, in the DFT code, 9 runs (167 to 168 atoms): 27 to 35 s each on one H200.", "PBEsol stresses of the perfect crystal, for its lattice, in the DFT code (6 atoms): 51 s on 16 vCPUs (AMD EPYC).", "PBEsol single point, with a search for lower electronic states, in the DFT code, 4 runs (167 to 168 atoms): 16 to 22 s each on one H200.", "RPBE stresses of the perfect crystal, for its lattice, in the DFT code (6 atoms): 49 s on 16 vCPUs (AMD EPYC).", "RPBE single point, with a search for lower electronic states, in the DFT code, 4 runs (167 to 168 atoms): 17 to 23 s each on one H200.", "r²SCAN single point, with a search for lower electronic states, in the DFT code, 10 runs (95 to 96 atoms): 247 to 417 s each on 8 vCPUs (AMD EPYC).", "PBEsol single point, with a search for lower electronic states, in the DFT code, 4 runs (95 to 96 atoms): 120 to 219 s each on 8 vCPUs (AMD EPYC).", "RPBE single point, with a search for lower electronic states, in the DFT code, 4 runs (95 to 96 atoms): 129 to 164 s each on 8 vCPUs (AMD EPYC)."]}